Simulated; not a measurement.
{"formula": "Mg8Ni4B", "space_group": "Fd-3m", "property": "Bader charges", "method": {"name": "r²SCAN, with Bader's analysis of the density", "program": "our DFT code", "known_error": "In our tests on over 100 crystals, our DFT code's and VASP's mean charges of an element differed by 0.01 e in the median, and by about 0.3 e at most, in perchlorates, where our DFT code's match a calculation with all the electrons."}, "notes": ["Sites are numbered by element in the order of the structure's list, and are given only where an element's atoms differ by 0.05 e or more.", "A Bader charge is not an oxidation state: in a salt it's usually smaller, and in an alloy it also counts how the atoms share the space.", "Our own script averages the atoms' charges, and gives any maximum of the density on a bond between two like atoms of a non-metal or metalloid to those atoms.", "Electrons between the atoms, as in an electride, count as an atom's unless the density has a maximum there."], "structure": {"origin_choice": 2, "cell": {"a": 11.863}, "sites": [["Mg", "16c", 0, 0, 0], ["Mg", "48f", 0.4303, 0.125, 0.125], ["Ni", "32e", 0.218, 0.218, 0.218], ["B", "8a", 0.125, 0.125, 0.125]], "relaxed_in": "r²SCAN", "starting_structure": "a guess, made by putting other elements into another crystal's structure, and relaxing or resizing it with learned potentials"}, "values": {"mean_charges_e": {"Mg": 1.45, "Ni": -2.75, "B": -0.65}, "charges_of_unlike_sites_e": {"Mg1": 1.55, "Mg2": 1.42}, "mean_basin_volumes_Å3": {"Mg": 7.4, "Ni": 34.8, "B": 10.6}}, "ground_state": {"method": "r²SCAN", "program": "our DFT code", "energy_above_hull_meV_per_atom": 0, "magnetic_order": "none"}, "run_times": {"this_property": ["Our DFT code, r²SCAN single point with Bader charges (26 atoms, 6×6×6 k-mesh): 37 s on 4 vCPUs (AMD EPYC)."]}}